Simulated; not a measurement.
{"property": "how strain changes a point defect's energies", "host": "zinc-blende GaAs", "formula": "GaAs", "defect": "Si on a site of As paired with Si on a site of Ga", "symbol": "Si_As–Si_Ga", "method": "Plane-wave PAW DFT, in a supercell of 256 sites with one k-point away from Γ, Gaussian smearing of 0.01 eV and no symmetry, at 0 K and without vibrations, dispersion or spin–orbit coupling. Each charge starts from its own lowest site, structure and spin, which a search of many sites, rebonded shapes and random moves had found in r²SCAN and HSE06, without strain and with an older build. HSE06 relaxed the atoms to 0.005 eV/Å without strain, and to 0.01 at each strain of the series. DD-r²SCAN and r²SCAN each moved the atoms again, without strain. Each method has its own lattice and elastic constants, and its cutoff's middle is 390 eV in HSE06, 450 eV in DD-r²SCAN and 450 eV in r²SCAN. DD-r²SCAN is a dielectric-dependent global hybrid on r²SCAN, whose 8.6% of exact exchange is the inverse of r²SCAN's optical permittivity. G₀W₀ gives only the slope of the host's gap, on r²SCAN's orbitals and lattice and among 6×6×6 k-points, and warned that its gap or screening isn't converged. Each relaxed cell was searched for lower electronic states. A strained one starts from the unstrained structure and magnetic order, so another form may come lower under strain. Dipoles come from the stress less the perfect supercell's, averaged over the defect's own symmetry.", "known_error": "Against measurements, and as a share of their mean size, HSE06 missed the volumes of 12 dopants in Si, Ge, GaAs and diamond by 20% on average, the pressure shifts of 16 levels in Si, Ge, GaAs and InP by 19%, and the traceless dipoles of 6 defects in Si and diamond by 26%, with every clear sign right. Most of those levels' shifts are largely the band's own. No other host was checked, and so no oxide or nitride.", "definitions": "Strain and stress are positive in tension. The conventional cell's a lies along x and its b in the plane of x and y, and tensors are listed as xx, yy, zz, yz, xz and xy. The elastic dipole is minus the formation energy's slope in the strain, with the atoms' chemical potentials fixed. The relaxation volume is that energy's slope in the pressure, where 1 Å³ is 6.24 meV/GPa. It's the crystal's change of volume at a fixed number of sites. An atom's listed neighbours are only its nearest, and may leave out bonds that are over about a tenth longer. Under biaxial strain the crystal is a film on the named plane with a free face, and under uniaxial stress a bar along the named direction with free sides, both by linear elasticity. Slopes are for the printed orientation under each equivalent plane or direction. The series takes at each sign the one that lowers the energy most, as if the defect could turn.", "notes": [], "host_crystal": {"space_group": "F-43m", "a_b_c_Å": {"HSE06": [5.684, 5.684, 5.684], "DD-r²SCAN": [5.658, 5.658, 5.658], "r²SCAN": [5.668, 5.668, 5.668]}, "volume_per_atom_Å3": {"HSE06": 22.95, "DD-r²SCAN": 22.64, "r²SCAN": 22.76}, "bulk_modulus_GPa": {"HSE06": 72, "DD-r²SCAN": 75, "r²SCAN": 72}, "elastic_constants_in_HSE06_GPa": {"C11": 117, "C12": 50, "C44": 60}, "band_gap_eV": {"HSE06": 1.28, "DD-r²SCAN": 1.4, "r²SCAN": 0.96}, "gap_under_pressure_meV_per_GPa": {"HSE06": 117.0, "DD-r²SCAN": 113.9, "r²SCAN": 110.7, "G₀W₀": 123.9}}, "states": [{"charge": 0, "net_spin_μB": 0, "structure_in_HSE06": {"point_group_within_0.04_Å": "3m", "in_words": "One Si has 1 Si at 2.35 Å and 3 As at 2.41 Å, and lies on a site of Ga, which in the perfect crystal has 4 neighbours at a mean 2.46 Å. One Si has 1 Si at 2.35 Å and 3 Ga at 2.41 Å, and lies on a site of As, which in the perfect crystal has 4 neighbours at a mean 2.46 Å.", "nearest_atoms_Å": ["Si -0.68 0.68 -0.68", "Si 0.68 -0.68 0.68", "Ga 2.08 -2.08 -0.68", "As -2.09 -0.67 -2.09", "As -2.09 2.09 0.67", "As 0.67 2.09 -2.09", "Ga -0.68 -2.08 2.08", "Ga 2.08 0.68 2.08"]}, "Bader_charges_and_volumes_in_HSE06": "Si +0.74 e and 17.1 Å³; Si -0.03 e and 22.7 Å³; the perfect host's As -0.82 e and 29.4 Å³; the perfect host's Ga +0.82 e and 16.5 Å³", "elastic_dipole_eV": {"HSE06": [-2.4, -2.4, -2.4, 0.1, -0.1, 0.1], "DD-r²SCAN": [-2.2, -2.2, -2.2, 0.1, -0.1, 0.1], "r²SCAN": [-2.2, -2.2, -2.2, 0.1, -0.1, 0.1]}, "relaxation_volume_Å3": {"HSE06": -5.3, "DD-r²SCAN": -4.7, "r²SCAN": -4.8}, "slopes_of_the_formation_energy": {"meV_per_%_of_biaxial_strain": {"(0 0 1), (0 1 0), (1 0 0)": {"HSE06": 27, "DD-r²SCAN": 25, "r²SCAN": 25}}, "meV_per_%_of_strain_under_uniaxial_stress": {"[1 1 0], [1 0 -1], [0 1 1]": {"HSE06": 13, "DD-r²SCAN": 11, "r²SCAN": 11}, "[1 -1 0], [0 1 -1], [1 0 1]": {"HSE06": 14, "DD-r²SCAN": 13, "r²SCAN": 13}}}}], "agreement_of_the_methods": "Each of the defect's volumes and slopes has 3 methods. Of the 4 that aren't close to zero, they agree on every sign, and their range is a median 9% of the largest size.", "series_in_HSE06": {"hydrostatic_pressure": {"volume_change_%": [-1.5, 0.0, 1.5], "pressure_GPa": [1.12, 0.0, -1.04], "band_gap_eV": [1.413, 1.285, 1.158], "charge_0": {"change_in_formation_energy_meV": [-36, 0, 35], "mean_distance_from_Si_to_its_1_nearest_Si_Å": [2.338, 2.35, 2.362]}}, "biaxial_strain_on_(0 0 1)_unless_another_is_named": {"strain_%": [-2.0, -1.0, 0.0, 1.0, 2.0], "stress_GPa": [-2.67, -1.29, 0.0, 1.2, 2.32], "volume_change_per_unit_strain": 1.15, "band_gap_eV": [1.392, 1.342, 1.285, 1.114, 0.947], "charge_0": {"change_in_formation_energy_meV": [-55, -28, 0, 27, 55], "mean_distance_from_Si_to_its_1_nearest_Si_Å": [2.333, 2.341, 2.35, 2.359, 2.368]}}, "uniaxial_stress_along_[1 1 0]_unless_another_is_named": {"strain_%": [-1.0, 0.0, 1.0], "stress_GPa": [-1.25, 0.0, 1.19], "volume_change_per_unit_strain": 0.56, "band_gap_eV": [1.27, 1.285, 1.2], "charge_0": {"direction": ["[1 -1 0]", null, "[1 1 0]"], "change_in_formation_energy_meV": [-14, 0, 13], "mean_distance_from_Si_to_its_1_nearest_Si_Å": [2.342, 2.35, 2.35]}}}, "run_times": ["HSE06 relaxation and search for lower states of the perfect supercell, in the DFT code (256 atoms): 90 s on one H200.", "HSE06 relaxation and search for lower states, in the DFT code (256 atoms): 96 s on one H100.", "HSE06 relaxations and searches for lower states under strain of the perfect supercell, in the DFT code, 4 runs (256 atoms): 169 to 311 s each on one H200.", "HSE06 relaxations and searches for lower states under strain, in the DFT code (256 atoms): 703 s on one H100.", "DD-r²SCAN relaxation and search for lower states of the perfect supercell, in the DFT code (256 atoms): 122 s on one H200.", "DD-r²SCAN relaxation and search for lower states, in the DFT code (256 atoms): 133 s on one H100.", "r²SCAN relaxation and search for lower states of the perfect supercell, in the DFT code (256 atoms): 281 s on 32 vCPUs (AMD EPYC).", "r²SCAN relaxation and search for lower states, in the DFT code (256 atoms): 535 s on 32 vCPUs (AMD EPYC 9755)."]}